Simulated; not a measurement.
{"subject": "Segregation of Mg to the (11-23)[1-100] symmetric tilt boundary of Ru (hcp)", "series": ["Guests at the (11-23)[1-100] symmetric tilt boundary of Ru (hcp), in which the guest changes", "Mg at the grain boundaries of Ru (hcp), in which the boundary changes", "Mg at the (11-23)[1-100] symmetric tilt boundary of hcp metals, in which the host changes"], "method": "Plane-wave PAW r²SCAN, at a cutoff of 450 eV, with no spin–orbit coupling, zero-point energy or entropy. The periodic cell has 156 sites and one guest for every 0.83 nm² of the boundary, 9.2 Å from its images. Its size is fixed, and its second boundary, whose atoms are held, is 13.0 Å away. The learned potential PET-MAD proposed forms at the boundary from 23 starts. r²SCAN relaxed 6 of those forms, mostly the likeliest to be lowest. The perfect crystal, in a cell of 96 sites, was searched likewise. The starts had the guest both on sites and in holes, and an atom that it replaces goes to the perfect crystal. A guest beside a vacancy wasn't tried, and a large one may lie lower there. Relaxations ran to 0.015 eV/Å, looser than the program's default, on 4 k-points with a Gaussian smearing of 0.25 eV. Each energy is a single point on 25 k-points, at a smearing of 0.15 eV, with a search for lower electronic states, extrapolated to no smearing. In those the program solves a few k-points and interpolates to the rest, which isn't its default, and the search's trials take a coarser mesh. The other cells' meshes are about as dense. The other methods are such single points on r²SCAN's lowest structures, scaled to their own volume of Ru: PBEsol (360 eV, lengths × 0.9954) and RPBE (360 eV, lengths × 1.0116). Neighbours are an element's atoms up to 1.25 times as far as its nearest. A segregation energy is a form's energy less that of the guest's lowest form in the perfect crystal, so a negative one means that the boundary binds it. Whether the guest would dissolve or precipitate isn't tested.", "known_errors": "In our tests on 14 cases in metals, twice the area moved the lowest segregation energy by 0.04 eV on average (6% of the mean size, and at most 0.20 eV), and the change in the work of separation by 0.05 eV on average (5% of the mean size, and at most 0.39 eV). Harder searches on other potentials found a form over 0.05 eV lower, in the bulk or at the boundary, in none of 40 random cases, and on the faces in 1 of 40.", "lab_check": "This sort missed its lab check, of segregation energies in metals. Differences between guests' enthalpies in one metal were off by 0.43 eV, or 139% of their measured size. The median of three of our higher-energy boundaries stood for a polycrystal. Ours is the lowest site's energy at 0 K, while a measurement is made hot, and averages over many sites.", "clean_boundary": {"method": "r²SCAN", "crystal": "hcp", "disorientation_deg": 87.18, "energy_J_m2": 1.886, "excess_volume_A": 0.29, "work_of_separation_J_m2": 5.13, "roomiest_hole_radius_A": 2.09, "roomiest_hole_radius_in_the_bulk_A": 1.89, "repeat_in_coincidence_cells": 1, "found_by": "A search of 1,621 trials on interatomic potentials, ranked by the learned PET-MAD, varied the grains' slide, the boundary's number of atoms and its repeat, at the crystal's composition. r²SCAN relaxed the lowest candidates, and this is the lowest of those that ended soundly, or the simplest that ties with it."}, "in_the_perfect_crystal": [{"form": "in place of Ru", "r²SCAN": {"site_without_the_guest": {"neighbours": "12 Ru at a mean 2.67 Å", "Voronoi_volume_A3": 13.5}, "guest_to_neighbours_A": {"Ru": [2.69, 2.69, 2.69, 2.69, 2.69, 2.69, 2.74, 2.74, 2.74, 2.74, 2.74, 2.74]}, "guest_Voronoi_volume_A3": 14.1, "largest_move_of_the_host_A": 0.05, "guest_Bader_charge_e": 1.6}}], "at_the_boundary": [{"form": "in place of Ru, on the plane (the roomiest site)", "such_places_per_nm2": 3.63, "r²SCAN": {"site_without_the_guest": {"neighbours": "12 Ru at a mean 2.77 Å", "Voronoi_volume_A3": 15.4}, "guest_to_neighbours_A": {"Ru": [2.69, 2.69, 2.73, 2.73, 2.77, 2.78, 2.86, 2.86, 2.91, 2.91, 2.92, 2.93]}, "guest_Voronoi_volume_A3": 16.1, "largest_move_of_the_host_A": 0.11, "guest_Bader_charge_e": 1.6, "segregation_energy_eV": -1.29}}, {"form": "in place of Ru, 0.6 Å from the plane", "such_places_per_nm2": 7.26, "r²SCAN": {"site_without_the_guest": {"neighbours": "10 Ru at a mean 2.67 Å", "Voronoi_volume_A3": 14.6}, "guest_to_neighbours_A": {"Ru": [2.56, 2.57, 2.59, 2.67, 2.72, 2.77, 2.8, 2.84, 2.99, 2.99, 3.12, 3.12]}, "guest_Voronoi_volume_A3": 15.6, "largest_move_of_the_host_A": 0.2, "guest_Bader_charge_e": 1.59}}, {"form": "in place of Ru, 1.2 Å from the plane", "such_places_per_nm2": 7.26, "r²SCAN": {"site_without_the_guest": {"neighbours": "10 Ru at a mean 2.65 Å", "Voronoi_volume_A3": 14.2}, "guest_to_neighbours_A": {"Ru": [2.48, 2.63, 2.63, 2.68, 2.69, 2.69, 2.73, 2.76, 2.8, 2.97]}, "guest_Voronoi_volume_A3": 15.2, "largest_move_of_the_host_A": 0.12, "guest_Bader_charge_e": 1.58}}, {"form": "in place of Ru, 1.7 Å from the plane", "such_places_per_nm2": 7.26, "r²SCAN": {"site_without_the_guest": {"neighbours": "11 Ru at a mean 2.66 Å", "Voronoi_volume_A3": 13.8}, "guest_to_neighbours_A": {"Ru": [2.59, 2.65, 2.66, 2.67, 2.7, 2.7, 2.71, 2.72, 2.72, 2.8, 2.92]}, "guest_Voronoi_volume_A3": 14.8, "largest_move_of_the_host_A": 0.21, "guest_Bader_charge_e": 1.58}}, {"form": "in place of Ru, 3.1 Å from the plane", "such_places_per_nm2": 7.26, "r²SCAN": {"site_without_the_guest": {"neighbours": "12 Ru at a mean 2.68 Å", "Voronoi_volume_A3": 13.6}, "guest_to_neighbours_A": {"Ru": [2.65, 2.66, 2.68, 2.68, 2.69, 2.7, 2.72, 2.72, 2.74, 2.75, 2.78, 2.79]}, "guest_Voronoi_volume_A3": 14.1, "largest_move_of_the_host_A": 0.09, "guest_Bader_charge_e": 1.59}}, {"form": "in place of Ru, 3.6 Å from the plane (the tightest site)", "such_places_per_nm2": 7.26, "r²SCAN": {"site_without_the_guest": {"neighbours": "12 Ru at a mean 2.67 Å", "Voronoi_volume_A3": 13.4}, "guest_to_neighbours_A": {"Ru": [2.65, 2.66, 2.67, 2.68, 2.69, 2.69, 2.69, 2.72, 2.73, 2.75, 2.77, 2.79]}, "guest_Voronoi_volume_A3": 14.0, "largest_move_of_the_host_A": 0.11, "guest_Bader_charge_e": 1.59}}], "lowest_form": {"segregation_energy_eV": {"r²SCAN": -1.29, "PBEsol": -1.33, "RPBE": -1.23}, "agreement": "The methods agree on the sign. In r²SCAN, PBEsol and RPBE the boundary binds the guest. They span 0.10 eV, or 8% of the largest."}, "cohesion": {"method": "The cell is parted at the weakest cut that was found for the clean boundary (others may be as weak) by 13 Å of vacuum, with a dipole correction, and relaxed. The change in the work of separation is the guest's energy on the faces less that in its lowest form at the boundary (Rice and Wang's measure), so a positive one strengthens it and a negative one embrittles it. This is ideal brittle parting, with no plasticity, and it matters only as far as the guest gathers there. r²SCAN relaxed 3 of the potential's forms on the faces.", "lab_check": "This sort passed its lab check, of the sign of a guest's effect on cohesion in metals. Most of those measurements are loose, and the size of the change is unchecked.", "doubts": ["Some of these results are doubtful; see the notes after them."], "with_the_guest_in_its_lowest_form_on_or_just_under_either_face": {"form": "in place of Ru, 0.3 Å beyond the outermost plane of a face", "r²SCAN": {"site_without_the_guest": {"neighbours": "6 Ru at a mean 2.59 Å"}, "guest_off_that_site_A": 0.39, "guest_to_neighbours_A": {"Ru": [2.72, 2.74, 2.82, 2.86, 2.87, 2.88]}, "largest_move_of_the_host_A": 0.09, "guest_Bader_charge_e": 1.4, "change_in_work_function_eV": -0.28, "segregation_energy_eV": -2.43}, "change_in_work_of_separation_eV_per_guest": {"r²SCAN": -1.14, "PBEsol": -1.34, "RPBE": -0.95}, "at_this_coverage": {"r²SCAN": {"J_m2": -0.22, "percent_of_the_clean_work": -4.3}}, "agreement": "The methods agree on the sign. In r²SCAN, PBEsol and RPBE it lowers the work of separation of the boundary. They span 0.39 eV, or 29% of the largest."}, "with_the_guest_left_where_that_cut_finds_it": "the same form", "notes_on_the_results": {"doubts": ["In r²SCAN, on the faces, the cell without the guest is magnetic, which may be an artefact."]}}, "structure": {"about": "The lowest form at the boundary, relaxed in r²SCAN, in Å, from the guest outwards. The boundary is normal to z.", "cell": [[7.025, -5.884, 0.0], [7.025, 5.884, 0.0], [0.0, 0.0, 26.038]], "atoms": "Mg 0.00 0.00 0.00; Ru 2.25 -0.89 -1.18; Ru -2.25 -0.89 1.18; Ru -1.36 1.64 1.71; Ru 1.36 1.64 -1.71; Ru -0.20 -1.78 -2.12; Ru 0.20 -1.79 2.12; Ru 0.99 0.75 2.58; Ru -0.99 0.75 -2.57; Ru 2.49 -0.90 1.21; Ru -2.50 -0.89 -1.21; Ru 1.12 2.62 0.61; Ru -1.13 2.63 -0.61; Ru 1.20 -3.26 -0.59; Ru -1.20 -3.26 0.59; Ru -1.37 -0.23 3.58; Ru 1.36 -0.23 -3.58; Ru 3.30 1.61 1.69; Ru -3.30 1.62 -1.69; Ru -3.55 2.59 0.59; Ru 3.55 2.60 -0.59; Ru 0.20 3.19 3.08; Ru -0.20 3.19 -3.08; Ru -3.69 0.74 2.56; Ru 3.69 0.74 -2.56; Ru 2.16 -2.69 -3.08; Ru -2.16 -2.69 3.08; Ru -0.97 -4.27 -1.69; Ru 0.97 -4.28 1.68; Ru 4.71 0.14 0.01; Ru -4.71 0.14 -0.02; Ru 0.97 -1.14 4.57; Ru -0.97 -1.14 -4.57; Ru -2.53 -2.69 -3.09; Ru 2.52 -2.69 3.09; Ru 3.32 -0.23 3.61; Ru -3.32 -0.22 -3.61; Ru -2.16 2.26 4.09; Ru 2.16 2.26 -4.09; Ru 0.11 5.02 1.21; Ru -0.11 5.02 -1.21; Ru 0.19 1.33 5.04; Ru -0.19 1.33 -5.04; Ru 4.51 -1.71 -2.04; Ru -4.51 -1.71 2.04; Ru 2.52 2.26 4.09; Ru -2.52 2.26 -4.09; Ru -0.17 -3.62 -4.08; Ru 0.17 -3.62 4.08; Ru 4.85 -1.72 2.04; Ru -4.85 -1.72 -2.04; Ru -3.72 -1.15 4.53; Ru 3.71 -1.15 -4.54; Ru -1.38 -2.09 5.53; Ru 1.38 -2.09 -5.53; Ru 5.66 0.73 2.56; Ru -5.66 0.73 -2.56; Ru -2.16 0.38 6.02; Ru 2.16 0.39 -6.02; Ru 2.52 0.39 6.03; Ru -2.52 0.39 -6.03; Ru 0.96 3.79 5.53; Ru -0.96 3.79 -5.53; Ru 3.31 -2.09 5.54; Ru -3.31 -2.09 -5.54; Ru 4.49 1.33 -5.04; Ru -4.49 1.32 5.04; Ru 0.18 -0.54 7.01; Ru -0.18 -0.54 -7.01; Ru 6.05 -0.22 -3.60; Ru -6.05 -0.23 3.60; Ru 4.87 1.32 5.04; Ru -4.88 1.33 -5.04; Ru -1.37 2.86 6.51; Ru 1.37 2.86 -6.51; Ru -0.97 -3.02 -6.52; Ru 0.97 -3.02 6.52; Ru 5.66 -1.15 4.54; Ru -5.66 -1.14 -4.54; Ru 0.96 1.94 7.49; Ru -0.96 1.94 -7.50; Ru 3.31 2.87 6.51; Ru -3.31 2.87 -6.52; Ru -0.18 -5.50 -6.02; Ru 0.18 -5.51 6.02; Ru -4.51 -0.54 7.00; Ru 4.51 -0.53 -7.00; Ru -2.16 -1.47 7.99; Ru 2.16 -1.47 -7.99; Ru 2.53 -1.47 7.99; Ru -2.53 -1.47 -7.99; Ru 4.86 -0.54 7.00; Ru -4.86 -0.53 -7.00; Ru -1.38 -3.94 7.49; Ru 1.38 -3.94 -7.50; Ru -3.72 1.94 7.49; Ru 3.72 1.94 -7.49; Ru -1.38 0.99 8.48; Ru 1.38 0.99 -8.48; Ru 0.19 4.41 7.99; Ru -0.18 4.41 -7.99; Ru -3.30 1.00 -8.48; Ru 3.31 1.00 8.48; Ru 0.17 -2.41 8.94; Ru -0.17 -2.41 -8.94; Ru 0.97 0.08 9.43; Ru -0.97 0.08 -9.43; Ru -2.17 3.48 8.94; Ru 2.17 3.48 -8.94; Ru 0.97 -4.89 8.48; Ru -0.96 -4.89 -8.48; Ru 2.51 3.48 8.94; Ru -2.51 3.48 -8.94; Ru -3.71 0.08 9.42; Ru 3.72 0.08 -9.43; Ru 0.18 2.54 9.94; Ru -0.18 2.54 -9.94; Ru -1.37 -0.89 10.46; Ru 1.38 -0.89 -10.46; Ru -2.16 -3.35 9.94; Ru 2.17 -3.35 -9.94; Ru 2.52 -3.35 9.94; Ru -2.52 -3.35 -9.94; Ru 5.65 0.08 9.42; Ru -5.65 0.08 -9.43; Ru 3.31 -0.89 10.46; Ru -3.31 -0.89 -10.46; Ru -2.17 1.58 10.99; Ru 2.17 1.58 -10.99; Ru -2.51 1.58 -10.99; Ru 2.51 1.58 10.99; Ru 0.95 -1.76 11.33; Ru -0.94 -1.76 -11.33; Ru 0.97 4.99 10.46; Ru -0.97 5.00 -10.46; Ru -0.17 -4.31 -10.99; Ru 0.17 -4.31 10.99; Ru 0.11 0.72 11.81; Ru -0.11 0.72 -11.81; Ru -3.73 -1.76 11.33; Ru 3.74 -1.76 -11.33; Ru -1.39 4.12 11.33; Ru 1.40 4.12 -11.33; Ru -4.57 0.72 11.81; Ru 4.58 0.72 -11.81; Ru 4.80 0.72 11.81; Ru -4.79 0.72 -11.81; Ru -1.21 -2.77 12.44; Ru 1.21 -2.77 -12.44; Ru 1.14 3.11 12.44; Ru -1.13 3.11 -12.44; Ru 3.48 -2.77 12.44; Ru -3.47 -2.77 -12.44; Ru -2.34 -0.30 13.02; Ru 2.34 -0.30 13.02; Ru 0.00 5.59 13.02"}, "run_times": ["relaxations with the learned potential PET-MAD, which propose the guest's sites, 3 runs (96 to 156 atoms): 141 to 187 s each on 16 vCPUs (AMD EPYC, Intel Xeon).", "r²SCAN relaxation, 12 runs (96 to 156 atoms): 79 to 1,043 s each on 8 vCPUs (AMD EPYC, Intel Xeon).", "r²SCAN single point, with a search for lower electronic states, in the DFT code, 2 runs (96 atoms): 659 to 940 s each on 8 vCPUs (AMD EPYC).", "PBEsol stresses of the perfect crystal, for its lattice, in the DFT code (2 atoms): 13 s on 16 vCPUs (AMD EPYC).", "PBEsol single point, with a search for lower electronic states, in the DFT code, 2 runs (96 atoms): 295 to 524 s each on 8 vCPUs (AMD EPYC).", "RPBE stresses of the perfect crystal, for its lattice, in the DFT code (2 atoms): 13 s on 16 vCPUs (AMD EPYC).", "RPBE single point, with a search for lower electronic states, in the DFT code, 2 runs (96 atoms): 255 to 460 s each on 8 vCPUs (AMD EPYC).", "r²SCAN single point, with a search for lower electronic states, in the DFT code, 7 runs (156 atoms): 1,173 to 2,038 s each on 16 vCPUs (AMD EPYC, Intel Xeon, Intel Xeon 6975P-C).", "PBEsol single point, with a search for lower electronic states, in the DFT code, 2 runs (156 atoms): 28 to 41 s each on one H100.", "PBEsol single point, with a search for lower electronic states, in the DFT code, 2 runs (156 atoms): 25 to 37 s each on one H200.", "RPBE single point, with a search for lower electronic states, in the DFT code, 2 runs (156 atoms): 27 to 50 s each on one H100.", "RPBE single point, with a search for lower electronic states, in the DFT code, 2 runs (156 atoms): 28 to 47 s each on one H200.", "r²SCAN relaxation (156 atoms): 44 s on one H200.", "r²SCAN relaxation, 4 runs (156 to 157 atoms): 42 to 51 s each on one H100.", "r²SCAN single point, with a search for lower electronic states, in the DFT code (156 atoms): 240 s on one H200.", "r²SCAN single point, with a search for lower electronic states, in the DFT code, 2 runs (156 to 157 atoms): 289 to 311 s each on one H100."]}